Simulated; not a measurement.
{"material": "amorphous Si₈₃La₁₇ oxynitride with 20% N", "family": "silicate, aluminate and oxynitride glasses", "design": {"Al": 0, "Mg": 0, "Sr": 0, "La": 17, "Y": 0, "Sc": 0, "Ta": 0, "Ti": 0, "nitrogen": 20}, "nominal_atomic_percent": {"Si": 30.28, "La": 6.2, "O": 50.81, "N": 12.7}, "method": "One small cell of this glass, which a learned potential quenched from the melt. r²SCAN in the DFT code relaxed the atoms without spin, in a cell whose volume the potential had set, and HSE06 was run on the result. A gap lies between a cell's highest filled and lowest empty levels at Γ, so tail and defect states count. The formation energy is from the elements' crystals and O₂ and N₂ molecules, with no correction. The quench is many orders of magnitude faster than any real melt's, and the glass has no hydrogen or pores, so a deposited film may be denser or lighter. This composition may crystallise, unmix or lose nitrogen when it is really melted.", "check_against_measurements": "None of these values has been checked against measurements.", "atoms_in_the_cell": {"La": 5, "N": 11, "O": 41, "Si": 25}, "shows_crystalline_order": false, "formation_energy_ev_per_atom": -2.576, "r2scan_gap_ev": 2.337, "hse06_gap_ev": 4.352, "relaxation": {"converged": true, "steps": 7, "energy_change_ev": -0.204, "largest_force_left_ev_per_angstrom": 0.045}, "structure_from_the_learned_potential": {"cubic_cell_side_angstrom": 10.489, "positions_angstrom": {"La": [[4.164, 4.021, 0.243], [9.782, 8.152, 8.785], [2.633, 9.812, 3.638], [9.01, 9.164, 4.694], [4.124, 8.398, 0.547]], "N": [[8.487, 6.128, 1.811], [4.98, 9.768, 2.898], [0.049, 10.178, 2.673], [7.529, 8.911, 7.681], [8.05, 0.58, 5.847], [5.611, 6.956, 6.818], [5.521, 0.156, 0.239], [0.495, 4.76, 6.48], [2.11, 8.036, 8.907], [5.751, 7.256, 2.026], [0.232, 5.074, 2.046]], "O": [[2.732, 3.085, 7.153], [3.2, 5.675, 6.106], [9.196, 2.47, 8.83], [4.216, 2.01, 9.059], [6.513, 4.962, 8.371], [4.447, 7.548, 4.378], [8.317, 5.862, 6.796], [2.966, 1.481, 4.05], [10.118, 8.632, 0.427], [8.914, 3.199, 5.302], [3.141, 0.186, 1.454], [4.37, 3.76, 4.116], [6.606, 2.459, 4.387], [2.841, 0.147, 7.613], [9.45, 5.837, 4.498], [2.574, 3.57, 2.259], [7.057, 8.372, 4.186], [0.434, 6.086, 10.074], [6.198, 4.608, 5.732], [4.706, 2.155, 2.069], [1.971, 8.356, 1.847], [0.858, 3.401, 4.237], [6.217, 7.325, 9.435], [0.331, 2.326, 1.941], [6.51, 4.785, 3.064], [8.74, 1.356, 3.408], [8.557, 6.135, 9.744], [8.873, 1.268, 0.76], [2.348, 5.186, 8.534], [1.308, 1.69, 8.879], [8.971, 3.913, 0.347], [0.251, 2.003, 6.584], [10.299, 7.686, 3.017], [6.626, 0.892, 8.185], [4.666, 8.978, 8.38], [3.177, 8.333, 6.366], [10.228, 7.554, 6.371], [6.763, 2.522, 10.11], [6.314, 5.215, 0.491], [3.194, 6.119, 0.153], [9.493, 0.133, 8.061]], "Si": [[8.426, 2.517, 10.284], [1.988, 6.438, 9.563], [6.967, 5.884, 9.63], [9.806, 6.017, 6.085], [6.706, 5.606, 6.854], [2.202, 4.682, 6.991], [6.063, 8.164, 7.988], [4.732, 0.483, 1.689], [9.745, 6.141, 2.941], [5.964, 3.922, 4.31], [5.655, 8.278, 3.375], [8.058, 1.879, 4.805], [6.8, 5.966, 1.969], [5.794, 1.265, 9.536], [4.125, 7.038, 5.904], [3.606, 2.667, 3.233], [3.08, 8.996, 7.871], [7.817, 0.059, 7.416], [10.334, 1.573, 8.112], [9.775, 1.103, 2.151], [2.794, 1.72, 8.123], [0.932, 3.65, 2.621], [0.384, 8.747, 1.823], [0.016, 3.311, 5.625], [9.581, 5.421, 0.548]]}}, "structure_relaxed_by_dft": {"cubic_cell_side_angstrom": 10.489, "positions_angstrom": {"La": [[4.185, 4.042, 0.33], [9.731, 8.17, 8.808], [2.638, 9.806, 3.634], [8.982, 9.197, 4.62], [4.11, 8.399, 0.565]], "N": [[8.516, 6.163, 1.792], [4.96, 9.718, 2.862], [0.031, 10.166, 2.651], [7.514, 8.94, 7.682], [8.034, 0.599, 5.848], [5.606, 6.983, 6.827], [5.516, 0.18, 0.243], [0.487, 4.767, 6.467], [2.166, 8.019, 8.963], [5.731, 7.213, 2.037], [0.232, 5.056, 2.05]], "O": [[2.713, 3.082, 7.138], [3.19, 5.678, 6.108], [9.192, 2.469, 8.838], [4.195, 2.043, 9.072], [6.531, 4.965, 8.33], [4.442, 7.528, 4.388], [8.316, 5.904, 6.764], [2.976, 1.498, 4.115], [10.105, 8.626, 0.426], [8.9, 3.214, 5.267], [3.131, 0.213, 1.465], [4.37, 3.809, 4.073], [6.585, 2.46, 4.383], [2.861, 0.139, 7.652], [9.459, 5.827, 4.487], [2.565, 3.524, 2.265], [7.055, 8.304, 4.173], [0.44, 6.07, 10.089], [6.201, 4.665, 5.68], [4.725, 2.148, 2.108], [1.979, 8.359, 1.809], [0.846, 3.392, 4.242], [6.259, 7.319, 9.425], [0.308, 2.312, 1.956], [6.573, 4.764, 3.033], [8.718, 1.326, 3.415], [8.573, 6.092, 9.72], [8.853, 1.249, 0.758], [2.32, 5.189, 8.527], [1.298, 1.692, 8.866], [8.991, 3.893, 0.383], [0.221, 2.015, 6.574], [10.336, 7.679, 3.025], [6.62, 0.912, 8.192], [4.683, 8.991, 8.431], [3.194, 8.333, 6.404], [10.259, 7.567, 6.379], [6.769, 2.534, 10.115], [6.353, 5.207, 0.466], [3.158, 6.047, 0.189], [9.494, 0.139, 8.047]], "Si": [[8.434, 2.513, 10.298], [1.984, 6.425, 9.58], [6.983, 5.872, 9.597], [9.815, 6.058, 6.062], [6.707, 5.637, 6.821], [2.189, 4.685, 6.989], [6.065, 8.182, 8.006], [4.72, 0.481, 1.687], [9.769, 6.15, 2.939], [5.968, 3.937, 4.271], [5.651, 8.247, 3.376], [8.04, 1.884, 4.8], [6.826, 5.97, 1.952], [5.804, 1.272, 9.545], [4.126, 7.046, 5.911], [3.608, 2.643, 3.253], [3.104, 8.979, 7.911], [7.808, 0.079, 7.411], [10.322, 1.582, 8.102], [9.754, 1.087, 2.153], [2.797, 1.728, 8.135], [0.919, 3.632, 2.623], [0.396, 8.737, 1.81], [10.479, 3.326, 5.616], [9.598, 5.408, 0.552]]}}, "run_times": ["a learned potential's quench at 7 K/ps in LAMMPS, 4 melts to a run, 4 runs (400 to 403 atoms): 3,292 to 4,931 s each on 4 vCPUs (AMD EPYC, Intel Xeon).", "a learned potential's quench of 6 small cells in LAMMPS (82 atoms): 225 s on 4 vCPUs (AMD EPYC).", "r²SCAN relaxation, 6 runs (77 to 82 atoms): 25 to 45 s each on 16 vCPUs (AMD EPYC, Intel Xeon).", "r²SCAN single point, 6 runs (77 to 82 atoms): 5 to 6 s each on 16 vCPUs (AMD EPYC).", "HSE06 single point, 6 runs (77 to 82 atoms): 11 to 46 s each on 16 vCPUs (AMD EPYC, Intel Xeon)."]}